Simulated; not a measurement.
{"series": "Diffusion of Co in place of Ni, with one Ni vacancy, along grain boundaries of NiSi (MnP type)", "what_changes": "the boundary", "about": "These values are gathered from the members' own records, and the series may have further members that aren't given here. A pair of members is compared in the methods that have both. The methods disagree on it if two put it in opposite orders, each by more than any stated margin, and it's otherwise too close to tell if one is within that margin. Signs are counted likewise. A percentage is null where the mean size is within the margin. Agreement between methods doesn't show that they're right.", "quantities": [{"quantity": "migration barrier in the easiest direction, in eV", "methods_and_checks": ["r²SCAN forms and saddles in the DFT code, from a learned potential's search, with the other methods as single points on those structures, scaled to their own lattices. They're at 0 K, with one defect in a small periodic cell. Each migration barrier counts from the lowest state in its own cell, so a boundary that binds the mover can have a higher one than the crystal and still carry more. A migration barrier leaves out the cost of forming the defect. Antisites weren't sought beside a guest, while one of the host's own defects stands for any small group that was found with that atom less or more. Too few measurements could be compared to pass or fail our migration barriers in conducting compounds. The mean error of r²SCAN was 1.56 eV for 3 loosely measured activation energies of guests in films of TiN (205% of their size, with all of ours too high). Such measurements disagree widely, and a film may have open gaps between its grains."], "members": [{"member": "(011) twin boundary", "r²SCAN": 2.27, "PBEsol": 2.25, "RPBE": 2.06}, {"member": "(101) twin boundary", "note": "For Co in place of Ni, with one Ni vacancy, at the boundary: its route along [010] passes a form with an atom on another element's site, and such routes weren't sought systematically. At the boundary a lone Ni vacancy's lowest route passes through antisites in r²SCAN. Those weren't sought systematically beside the guest, so the guest's barrier may be too high, and its values don't compare with that vacancy's.", "r²SCAN": 1.57, "PBEsol": 1.55, "RPBE": 1.46}, {"member": "(110) twin boundary", "r²SCAN": 2.27, "PBEsol": 2.23, "RPBE": 2.1}], "agreement": {"margin": 0.05, "PBEsol against r²SCAN": {"on_each_member's_sign": {"agree": 3, "disagree": 0}, "on_each_pair's_order": {"agree": 2, "disagree": 0, "too_close_to_tell": 1}, "mean_difference": -0.0267, "mean_absolute_difference_as_percent_of_the_mean_size": 1.3, "mean_absolute_difference_in_changes_between_members_as_percent_of_their_mean_size": 2.9}, "RPBE against r²SCAN": {"on_each_member's_sign": {"agree": 3, "disagree": 0}, "on_each_pair's_order": {"agree": 2, "disagree": 0, "too_close_to_tell": 1}, "mean_difference": -0.163, "mean_absolute_difference_as_percent_of_the_mean_size": 8.0, "mean_absolute_difference_in_changes_between_members_as_percent_of_their_mean_size": 14.3}}}, {"quantity": "segregation energy of the lowest state, in eV (negative where it's bound)", "methods_and_checks": ["r²SCAN forms and saddles in the DFT code, from a learned potential's search, with the other methods as single points on those structures, scaled to their own lattices. They're at 0 K, with one defect in a small periodic cell. Each migration barrier counts from the lowest state in its own cell, so a boundary that binds the mover can have a higher one than the crystal and still carry more. A migration barrier leaves out the cost of forming the defect. Antisites weren't sought beside a guest, while one of the host's own defects stands for any small group that was found with that atom less or more. Too few measurements could be compared to pass or fail our migration barriers in conducting compounds. The mean error of r²SCAN was 1.56 eV for 3 loosely measured activation energies of guests in films of TiN (205% of their size, with all of ours too high). Such measurements disagree widely, and a film may have open gaps between its grains. "], "members": [{"member": "(011) twin boundary", "r²SCAN": -0.24, "PBEsol": -0.24, "RPBE": -0.21}, {"member": "(101) twin boundary", "note": "For Co in place of Ni, with one Ni vacancy, at the boundary: its route along [010] passes a form with an atom on another element's site, and such routes weren't sought systematically. At the boundary a lone Ni vacancy's lowest route passes through antisites in r²SCAN. Those weren't sought systematically beside the guest, so the guest's barrier may be too high, and its values don't compare with that vacancy's.", "r²SCAN": -0.12, "PBEsol": 0.02, "RPBE": -0.03}, {"member": "(110) twin boundary", "r²SCAN": -0.45, "PBEsol": -0.39, "RPBE": -0.4}], "agreement": {"margin": 0.05, "PBEsol against r²SCAN": {"on_each_member's_sign": {"agree": 2, "disagree": 0, "too_close_to_tell": 1}, "on_each_pair's_order": {"agree": 3, "disagree": 0}, "mean_difference": 0.0667, "mean_absolute_difference_as_percent_of_the_mean_size": 24.7, "mean_absolute_difference_in_changes_between_members_as_percent_of_their_mean_size": 42.4}, "RPBE against r²SCAN": {"on_each_member's_sign": {"agree": 2, "disagree": 0, "too_close_to_tell": 1}, "on_each_pair's_order": {"agree": 3, "disagree": 0}, "mean_difference": 0.0567, "mean_absolute_difference_as_percent_of_the_mean_size": 21.0, "mean_absolute_difference_in_changes_between_members_as_percent_of_their_mean_size": 18.2}}}, {"quantity": "migration barrier in the easiest direction less the perfect crystal's, in eV", "methods_and_checks": ["r²SCAN forms and saddles in the DFT code, from a learned potential's search, with the other methods as single points on those structures, scaled to their own lattices. They're at 0 K, with one defect in a small periodic cell. Each migration barrier counts from the lowest state in its own cell, so a boundary that binds the mover can have a higher one than the crystal and still carry more. A migration barrier leaves out the cost of forming the defect. Antisites weren't sought beside a guest, while one of the host's own defects stands for any small group that was found with that atom less or more. Too few measurements could be compared to pass or fail our migration barriers in conducting compounds. The mean error of r²SCAN was 1.56 eV for 3 loosely measured activation energies of guests in films of TiN (205% of their size, with all of ours too high). Such measurements disagree widely, and a film may have open gaps between its grains."], "members": [{"member": "(011) twin boundary", "r²SCAN": -0.46, "PBEsol": -0.42, "RPBE": -0.39}, {"member": "(101) twin boundary", "note": "For Co in place of Ni, with one Ni vacancy, at the boundary: its route along [010] passes a form with an atom on another element's site, and such routes weren't sought systematically. At the boundary a lone Ni vacancy's lowest route passes through antisites in r²SCAN. Those weren't sought systematically beside the guest, so the guest's barrier may be too high, and its values don't compare with that vacancy's.", "r²SCAN": -1.16, "PBEsol": -1.12, "RPBE": -0.99}, {"member": "(110) twin boundary", "r²SCAN": -0.46, "PBEsol": -0.45, "RPBE": -0.35}], "agreement": {"margin": 0.05, "PBEsol against r²SCAN": {"on_each_member's_sign": {"agree": 3, "disagree": 0}, "on_each_pair's_order": {"agree": 2, "disagree": 0, "too_close_to_tell": 1}, "mean_difference": 0.03, "mean_absolute_difference_as_percent_of_the_mean_size": 4.3, "mean_absolute_difference_in_changes_between_members_as_percent_of_their_mean_size": 4.3}, "RPBE against r²SCAN": {"on_each_member's_sign": {"agree": 3, "disagree": 0}, "on_each_pair's_order": {"agree": 2, "disagree": 0, "too_close_to_tell": 1}, "mean_difference": 0.117, "mean_absolute_difference_as_percent_of_the_mean_size": 16.8, "mean_absolute_difference_in_changes_between_members_as_percent_of_their_mean_size": 14.3}}}, {"quantity": "activation energy of that mover's dilute flux in the easiest direction less the perfect crystal's, in eV (with the segregation energy counted)", "methods_and_checks": ["r²SCAN forms and saddles in the DFT code, from a learned potential's search, with the other methods as single points on those structures, scaled to their own lattices. They're at 0 K, with one defect in a small periodic cell. Each migration barrier counts from the lowest state in its own cell, so a boundary that binds the mover can have a higher one than the crystal and still carry more. A migration barrier leaves out the cost of forming the defect. Antisites weren't sought beside a guest, while one of the host's own defects stands for any small group that was found with that atom less or more. Too few measurements could be compared to pass or fail our migration barriers in conducting compounds. The mean error of r²SCAN was 1.56 eV for 3 loosely measured activation energies of guests in films of TiN (205% of their size, with all of ours too high). Such measurements disagree widely, and a film may have open gaps between its grains. "], "members": [{"member": "(011) twin boundary", "r²SCAN": -0.7, "PBEsol": -0.67, "RPBE": -0.6}, {"member": "(101) twin boundary", "note": "For Co in place of Ni, with one Ni vacancy, at the boundary: its route along [010] passes a form with an atom on another element's site, and such routes weren't sought systematically. At the boundary a lone Ni vacancy's lowest route passes through antisites in r²SCAN. Those weren't sought systematically beside the guest, so the guest's barrier may be too high, and its values don't compare with that vacancy's.", "r²SCAN": -1.28, "PBEsol": -1.1, "RPBE": -1.02}, {"member": "(110) twin boundary", "r²SCAN": -0.9, "PBEsol": -0.84, "RPBE": -0.76}], "agreement": {"margin": 0.05, "PBEsol against r²SCAN": {"on_each_member's_sign": {"agree": 3, "disagree": 0}, "on_each_pair's_order": {"agree": 3, "disagree": 0}, "mean_difference": 0.09, "mean_absolute_difference_as_percent_of_the_mean_size": 9.4, "mean_absolute_difference_in_changes_between_members_as_percent_of_their_mean_size": 25.9}, "RPBE against r²SCAN": {"on_each_member's_sign": {"agree": 3, "disagree": 0}, "on_each_pair's_order": {"agree": 3, "disagree": 0}, "mean_difference": 0.167, "mean_absolute_difference_as_percent_of_the_mean_size": 17.4, "mean_absolute_difference_in_changes_between_members_as_percent_of_their_mean_size": 27.6}}}]}